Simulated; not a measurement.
{"material": "P4/nmm BaHCl(001) on Ibam Ba₂ZnSb₂(010)", "family": "junctions of semiconductors and insulators", "design": {"substrate": "Ba2ZnSb2", "film": "BaHCl", "fit": 1}, "method": "One abrupt interface between two stoichiometric slabs in vacuum, at 0 K, with the film strained to the substrate. Indices are on the axes of each space group's standard setting. Each crystal was relaxed beforehand in r²SCAN+rVV10 in VASP. The learned potential PET-MAD ranked its faces and endings, and with D3 chose the arrangement, and but for magnetic metals and some other magnets set the film's thinning and inner displacements and each slab's far face, which DFT holds as they are. r²SCAN+rVV10 in our DFT code (PAW, 480 eV, dipole correction) relaxed up to 6 Å on each side of the interface, and the same atoms of each slab alone, for up to three pairs of endings. The values are those of the pair with the highest work of separation less the cost of its two cuts, which is the potential's less what the bare slabs gain in DFT. Band edges are those of the unstrained bulk crystals in HSE06, plus any spin–orbit shift from r²SCAN in VASP, lined up by the atoms' potentials in each slab's middle, and followed to the interface along any field there.", "check_against_measurements": {"summary": "The valence offsets were compared with published measurements on 103 pairs, whatever face was measured, and the conduction offsets on 40, many of them derived from measured gaps. They were 0.91 and 0.93 eV off (root mean square). Half of the valence offsets were within 0.38 eV, but 19 missed by over 1 eV, and the worst by 3.9 eV. Sorted afterwards, those with a face that is said to be made neutral by a partly filled plane, or with a warning of a field, did no better than predicting no change, and those with a gap of over 6 eV were about 1.2 eV off. The work and the dipole are unchecked. About a fifth of the library was added after this comparison: most of its magnets, ordered alloys and semimetals, every crystal of over 24 atoms, and those with Pr, Nd or a noble gas.", "properties": {"valence offset": {"bar": "missed, with a mean error in a change of 0.92 eV, against a bar of 0.35 and 1.76 for predicting no change", "least_change_taken_as_resolved": "0.95 eV"}, "conduction offset": {"bar": "missed, with a mean error in a change of 0.70 eV, against a bar of 0.35 and 1.42 for predicting no change", "least_change_taken_as_resolved": "0.95 eV"}}}, "known_limit": "Our DFT code often warns that a k-mesh, which is shifted off Γ, lacks the crystal's symmetry. For 107 bulk crystals with that warning, the HSE06 gaps were within 0.1 eV of VASP's. Its effect on the slabs is untested.", "warnings": ["Nothing tests how far the two crystals would react in time, or whether this interface could be grown. Other faces, endings or oxygen contents can give very different values."], "substrate": {"formula": "Ba2ZnSb2", "space_group": "Ibam", "lattice_lengths_A": [7.205, 14.174, 6.968], "face": "(010)", "cells_in_the_ending": 1, "outer_planes_before_relaxing": "Ba₂, Sb₂ at 0.4 Å, Zn₂ at 1.9 Å", "on_the_relaxed_bare_face": "each element's outermost atom lies at a depth of 0.0 Å for Ba, 0.3 Å for Sb and 1.9 Å for Zn", "hse06_gap_eV": 0.62, "r2scan_rvv10_gap_without_spin_orbit_coupling_eV": 0.56, "spin_orbit_coupling_included": true, "bare_ionisation_energy_eV": 2.98, "bare_electron_affinity_eV": 2.36}, "film": {"formula": "BaHCl", "space_group": "P4/nmm", "lattice_lengths_A": [4.369, 4.369, 7.188], "face": "(001)", "cells_in_the_ending": 1, "outer_planes_before_relaxing": "Cl, Ba at 1.0 Å, H₂ at 2.5 Å", "on_the_relaxed_bare_face": "each element's outermost atom lies at a depth of 0.0 Å for Cl, 1.0 Å for Ba and 2.4 Å for H", "note": "The lattice lengths are the unstrained crystal's, and the bare levels the strained film's.", "hse06_gap_eV": 4.43, "r2scan_rvv10_gap_without_spin_orbit_coupling_eV": 3.65, "spin_orbit_coupling_included": true, "bare_ionisation_energy_eV": 6.32, "bare_electron_affinity_eV": 1.89}, "fit": "5 cells of BaHCl(001) on 2 of Ba₂ZnSb₂(010), with [2-10] along [101], in 100.4 Å² and 170 atoms; the film is strained by +4.3% and +0.9% in the plane and −3.0% along its normal", "values": {"valence_offset_eV": -3.22, "conduction_offset_eV": 0.6, "work_of_separation_J_per_m2": 0.32, "shortest_distance_across_A": 3.21, "interface_dipole_eV": 0.12, "alignment": "straddling (type I), with the lower conduction edge in Ba₂ZnSb₂ and the higher valence edge in Ba₂ZnSb₂"}, "standard_errors": {}, "definitions": {"valence_offset_eV": "The film's valence edge less the substrate's.", "conduction_offset_eV": "The film's conduction edge less the substrate's.", "work_of_separation_J_per_m2": "The energy to part the interface into two relaxed slabs, with the film still strained.", "shortest_distance_across_A": "The shortest distance between an atom of the substrate and one of the film.", "interface_dipole_eV": "How far joining raises the film's levels against the substrate's, from where a common vacuum level puts them."}, "search": ["the learned potential PET-MAD, with D3's dispersion, relaxed 32 placings, and has a work of separation of 0.31 J/m² for this one", "Ba₂ZnSb₂ ends, before relaxing and in one cell of its face, in Ba₂, Sb₂ at 0.4 Å, Zn₂ at 1.9 Å", "BaHCl ends, before relaxing and in one cell of its face, in Cl, Ba at 1.0 Å, H₂ at 2.5 Å"], "other_endings": [], "bonding": "shortest distance across 3.21 Å (Cl–Ba, the film's atom first); contacts within 1.17 times their covalent radii and 0.7 Å of both atoms' shortest: Cl–Ba 5.0 per nm² at 3.21–3.57 Å, Ba–Ba 1.0 per nm² at 4.11 Å", "structure": {"cell_A": [[6.968, 7.205, 0.0], [-6.968, 7.205, 0.0], [0.0, 0.0, 60.48]], "symbols": "Ba Ba Sb Sb Zn Zn Sb Sb Ba Ba Ba Ba Sb Sb Zn Zn Sb Sb Ba Ba Ba Ba Sb Sb Zn Zn Sb Sb Ba Ba Ba Ba Sb Sb Zn Zn Sb Sb Ba Ba Ba Ba Sb Sb Zn Zn Sb Sb Ba Ba Ba Ba Sb Sb Zn Zn Sb Sb Ba Ba Ba Ba Sb Sb Zn Zn Sb Sb Ba Ba Ba Ba Sb Sb Zn Zn Sb Sb Ba Ba Cl Ba H H Ba Cl Cl Ba H H Ba Cl Cl Ba H H Ba Cl Cl Ba H H Ba Cl Cl Ba H H Ba Cl Cl Ba H H Ba Cl Cl Ba H H Ba Cl Cl Ba H H Ba Cl Cl Ba H H Ba Cl Cl Ba H H Ba Cl Cl Ba H H Ba Cl Cl Ba H H Ba Cl Cl Ba H H Ba Cl Cl Ba H H Ba Cl Cl Ba H H Ba Cl", "substrate_atoms": 80, "positions_from_the_learned_potential_A": [[0.0, 5.69, 6.99], [-3.48, 8.74, 6.99], [3.49, 5.1, 7.34], [0.0, 2.13, 7.34], [1.75, 3.61, 8.91], [-1.74, 10.82, 8.91], [-3.48, 9.33, 10.43], [0.01, 5.09, 10.43], [0.01, 8.66, 10.84], [3.49, 5.76, 10.84], [-3.48, 9.34, 14.01], [0.0, 5.07, 14.01], [0.0, 1.48, 14.38], [3.48, 5.73, 14.38], [-1.74, 7.2, 15.95], [-5.23, 7.2, 15.95], [0.0, 5.73, 17.51], [-3.48, 8.68, 17.51], [3.48, 5.07, 17.89], [-0.0, 9.34, 17.89], [0.0, 5.74, 21.09], [-3.48, 8.67, 21.09], [3.48, 5.08, 21.47], [0.0, 2.12, 21.47], [1.74, 3.6, 23.03], [-1.74, 10.81, 23.03], [-3.48, 9.33, 24.6], [-0.0, 5.08, 24.6], [-0.0, 8.67, 24.97], [3.48, 5.74, 24.97], [-3.48, 9.32, 28.18], [0.01, 5.03, 28.14], [0.01, 1.49, 28.56], [3.49, 5.74, 28.52], [-1.73, 7.15, 30.07], [-5.24, 7.19, 30.13], [-0.09, 13.04, 31.71], [-3.4, 8.54, 31.71], [3.48, 5.09, 31.94], [-0.01, 9.27, 31.95], [0.0, 12.89, 6.99], [3.49, 8.74, 6.99], [-3.48, 5.1, 7.34], [0.0, 9.34, 7.34], [1.75, 10.82, 8.91], [-1.74, 3.61, 8.91], [3.49, 9.33, 10.43], [0.01, 12.29, 10.43], [0.01, 1.45, 10.84], [-3.48, 5.76, 10.84], [3.48, 9.34, 14.01], [0.0, 12.27, 14.01], [0.0, 8.68, 14.38], [-3.48, 5.73, 14.38], [5.23, 7.2, 15.95], [1.74, 7.2, 15.95], [-0.0, 12.93, 17.51], [3.48, 8.68, 17.51], [-3.48, 5.07, 17.89], [-0.0, 2.14, 17.89], [0.0, 12.95, 21.09], [3.48, 8.67, 21.09], [-3.48, 5.08, 21.47], [-0.0, 9.33, 21.47], [1.74, 10.81, 23.03], [-1.74, 3.6, 23.03], [3.48, 9.33, 24.6], [-0.0, 12.29, 24.6], [-0.0, 1.46, 24.97], [-3.48, 5.74, 24.97], [3.46, 9.35, 28.14], [-0.02, 12.27, 28.17], [-0.01, 8.65, 28.52], [-3.51, 5.7, 28.55], [5.21, 7.23, 30.07], [1.74, 7.19, 30.07], [0.07, 5.68, 31.62], [3.42, 8.69, 31.64], [-3.49, 4.96, 31.93], [0.02, 2.21, 31.95], [-3.28, 6.49, 53.49], [-0.49, 7.93, 52.51], [-2.58, 8.65, 51.08], [-1.19, 5.76, 51.08], [-3.28, 6.49, 49.66], [-0.48, 7.92, 48.72], [-3.27, 6.48, 46.52], [-0.49, 7.92, 45.57], [-2.58, 8.65, 44.13], [-1.18, 5.76, 44.14], [-3.27, 6.48, 42.7], [-0.48, 7.92, 41.75], [-3.27, 6.48, 39.54], [-0.48, 7.94, 38.61], [-2.63, 8.67, 37.2], [-1.23, 5.82, 37.15], [-3.28, 6.61, 35.73], [-0.47, 8.15, 34.91], [0.9, 5.05, 53.49], [3.69, 6.49, 52.51], [1.6, 7.21, 51.08], [2.99, 4.32, 51.08], [0.9, 5.04, 49.66], [3.7, 6.48, 48.72], [0.91, 5.04, 46.52], [3.7, 6.48, 45.57], [1.6, 7.21, 44.13], [3.0, 4.32, 44.14], [0.91, 5.04, 42.7], [3.7, 6.48, 41.75], [0.91, 5.04, 39.54], [3.69, 6.47, 38.61], [1.61, 7.2, 37.18], [2.95, 4.31, 37.22], [0.81, 5.11, 35.67], [3.7, 6.26, 34.91], [2.3, 9.37, 53.49], [-1.88, 3.61, 52.51], [-3.98, 4.32, 51.08], [4.39, 8.64, 51.08], [2.3, 9.37, 49.66], [-1.88, 3.6, 48.72], [2.3, 9.37, 46.52], [-1.88, 3.6, 45.57], [-3.97, 4.32, 44.13], [4.39, 8.64, 44.14], [2.3, 9.36, 42.7], [-1.88, 3.6, 41.75], [2.3, 9.37, 39.54], [-1.87, 3.61, 38.61], [-3.88, 4.32, 37.18], [4.44, 8.6, 37.15], [2.4, 9.32, 35.73], [-1.87, 3.62, 34.64], [-0.49, 0.73, 53.49], [-4.67, 9.37, 52.51], [0.2, 2.88, 51.08], [-5.37, 7.2, 51.08], [-0.49, 0.72, 49.66], [-4.67, 9.37, 48.72], [-0.48, 0.72, 46.52], [-4.67, 9.37, 45.57], [0.21, 2.88, 44.13], [-5.36, 7.2, 44.14], [-0.49, 0.72, 42.7], [-4.67, 9.37, 41.75], [-0.48, 0.72, 39.54], [-4.73, 9.39, 38.6], [0.13, 2.88, 37.16], [-5.38, 7.22, 37.15], [-0.51, 0.61, 35.69], [2.01, 2.33, 34.82], [-1.88, 10.82, 53.49], [0.9, 12.25, 52.51], [-1.19, 12.97, 51.08], [0.21, 10.09, 51.08], [-1.89, 10.81, 49.66], [0.91, 12.25, 48.72], [-1.88, 10.81, 46.52], [0.91, 12.25, 45.57], [-1.18, 12.97, 44.13], [0.21, 10.08, 44.14], [-1.88, 10.81, 42.7], [0.91, 12.25, 41.75], [-1.88, 10.81, 39.54], [0.97, 12.23, 38.59], [-1.14, 12.95, 37.2], [0.25, 10.08, 37.25], [-1.87, 10.81, 35.9], [1.15, 12.07, 34.94]], "relaxed_positions_A": [[0.0, 5.69, 6.99], [-3.48, 8.74, 6.99], [3.49, 5.1, 7.34], [0.0, 2.13, 7.34], [1.75, 3.61, 8.91], [-1.74, 10.82, 8.91], [-3.48, 9.33, 10.43], [0.01, 5.09, 10.43], [0.01, 8.66, 10.84], [3.49, 5.76, 10.84], [-3.48, 9.34, 14.01], [0.0, 5.07, 14.01], [0.0, 1.48, 14.38], [3.48, 5.73, 14.38], [-1.74, 7.2, 15.95], [-5.23, 7.2, 15.95], [0.0, 5.73, 17.51], [-3.48, 8.68, 17.51], [3.48, 5.07, 17.89], [0.0, 9.34, 17.89], [0.0, 5.74, 21.09], [-3.48, 8.67, 21.09], [3.48, 5.08, 21.47], [0.0, 2.12, 21.47], [1.74, 3.6, 23.03], [-1.74, 10.81, 23.03], [-3.48, 9.33, 24.6], [0.0, 5.08, 24.6], [0.0, 8.67, 24.97], [3.48, 5.74, 24.97], [-3.48, 9.32, 28.19], [0.01, 5.07, 28.15], [0.01, 1.5, 28.55], [3.48, 5.72, 28.51], [-1.74, 7.17, 30.1], [-5.24, 7.2, 30.13], [-0.08, 13.03, 31.71], [-3.42, 8.57, 31.72], [3.48, 5.11, 31.94], [-0.02, 9.28, 31.95], [0.0, 12.89, 6.99], [3.49, 8.74, 6.99], [-3.48, 5.1, 7.34], [0.0, 9.34, 7.34], [1.75, 10.82, 8.91], [-1.74, 3.61, 8.91], [3.49, 9.33, 10.43], [0.01, 12.29, 10.43], [0.01, 1.45, 10.84], [-3.48, 5.76, 10.84], [3.48, 9.34, 14.01], [0.0, 12.27, 14.01], [0.0, 8.68, 14.38], [-3.48, 5.73, 14.38], [5.23, 7.2, 15.95], [1.74, 7.2, 15.95], [0.0, 12.93, 17.51], [3.48, 8.68, 17.51], [-3.48, 5.07, 17.89], [0.0, 2.14, 17.89], [0.0, 12.95, 21.09], [3.48, 8.67, 21.09], [-3.48, 5.08, 21.47], [0.0, 9.33, 21.47], [1.74, 10.81, 23.03], [-1.74, 3.6, 23.03], [3.48, 9.33, 24.6], [0.0, 12.29, 24.6], [0.0, 1.46, 24.97], [-3.48, 5.74, 24.97], [3.47, 9.33, 28.15], [-0.02, 12.28, 28.18], [-0.01, 8.67, 28.51], [-3.5, 5.69, 28.55], [5.22, 7.22, 30.09], [1.74, 7.2, 30.08], [0.05, 5.68, 31.65], [3.42, 8.71, 31.65], [-3.5, 4.98, 31.95], [0.01, 2.2, 31.97], [-3.27, 6.49, 53.52], [-0.49, 7.93, 52.55], [-2.58, 8.65, 51.11], [-1.18, 5.76, 51.12], [-3.28, 6.48, 49.7], [-0.48, 7.92, 48.76], [-3.27, 6.48, 46.55], [-0.48, 7.92, 45.6], [-2.57, 8.65, 44.16], [-1.18, 5.76, 44.17], [-3.27, 6.48, 42.73], [-0.48, 7.92, 41.78], [-3.27, 6.48, 39.58], [-0.47, 7.94, 38.62], [-2.63, 8.67, 37.2], [-1.22, 5.81, 37.16], [-3.27, 6.6, 35.74], [-0.45, 8.14, 34.93], [0.91, 5.05, 53.52], [3.7, 6.49, 52.55], [1.6, 7.21, 51.11], [3.0, 4.32, 51.12], [0.91, 5.04, 49.7], [3.7, 6.48, 48.76], [0.91, 5.04, 46.55], [3.7, 6.48, 45.6], [1.61, 7.2, 44.16], [3.0, 4.32, 44.17], [0.91, 5.04, 42.73], [3.7, 6.48, 41.78], [0.91, 5.04, 39.58], [3.7, 6.46, 38.62], [1.62, 7.2, 37.2], [2.96, 4.31, 37.24], [0.82, 5.1, 35.7], [3.71, 6.26, 34.93], [2.3, 9.37, 53.52], [-1.88, 3.61, 52.55], [-3.97, 4.32, 51.11], [4.39, 8.64, 51.12], [2.3, 9.37, 49.7], [-1.87, 3.6, 48.76], [2.31, 9.37, 46.55], [-1.88, 3.6, 45.6], [-3.97, 4.32, 44.16], [4.4, 8.64, 44.17], [2.31, 9.36, 42.73], [-1.87, 3.6, 41.78], [2.31, 9.37, 39.58], [-1.87, 3.6, 38.63], [-3.86, 4.33, 37.19], [4.45, 8.6, 37.17], [2.41, 9.32, 35.75], [-1.88, 3.63, 34.65], [-0.49, 0.73, 53.52], [-4.67, 9.37, 52.55], [0.21, 2.88, 51.11], [-5.37, 7.2, 51.12], [-0.49, 0.72, 49.7], [-4.66, 9.36, 48.76], [-0.48, 0.72, 46.55], [-4.66, 9.36, 45.6], [0.21, 2.88, 44.16], [-5.36, 7.2, 44.17], [-0.48, 0.72, 42.73], [-4.66, 9.36, 41.78], [-0.48, 0.72, 39.58], [-4.73, 9.39, 38.61], [0.12, 2.88, 37.17], [-5.36, 7.22, 37.15], [-0.5, 0.6, 35.72], [2.0, 2.34, 34.83], [-1.88, 10.81, 53.52], [0.91, 12.25, 52.55], [-1.19, 12.97, 51.11], [0.21, 10.08, 51.12], [-1.88, 10.81, 49.7], [0.91, 12.25, 48.76], [-1.87, 10.81, 46.55], [0.91, 12.25, 45.6], [-1.18, 12.97, 44.16], [0.22, 10.08, 44.17], [-1.88, 10.8, 42.73], [0.91, 12.25, 41.78], [-1.87, 10.81, 39.58], [0.98, 12.23, 38.6], [-1.13, 12.95, 37.22], [0.26, 10.08, 37.26], [-1.86, 10.8, 35.91], [1.15, 12.06, 34.95]], "largest_force_eV_per_A": 0.033}, "run_times": ["structure search with the learned potential PET-MAD and D3 (170 atoms): 168 s on 16 vCPUs (AMD EPYC).", "r²SCAN+rVV10 potentials and edges of a bulk crystal in our DFT code, 2 runs (6 to 10 atoms): 5 to 10 s each on 16 vCPUs (AMD EPYC).", "HSE06 band edges of a bulk crystal in our DFT code, 2 runs (6 to 10 atoms): 6 to 20 s each on 16 vCPUs (AMD EPYC).", "r²SCAN+rVV10 relaxation of a slab in our DFT code, 3 runs (80 to 170 atoms): 42 to 378 s each on 16 vCPUs (Intel Xeon).", "r²SCAN+rVV10 single point of a slab in our DFT code, 3 runs (80 to 170 atoms): 42 to 488 s each on 16 vCPUs (Intel Xeon)."]}